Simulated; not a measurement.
{"subject": "Diffusion of P in place of Al, with one Al vacancy, along the Σ5 (310)[001] symmetric tilt boundary of RhAl (CsCl type)", "series": ["Vacancies, alone or with a guest, diffusing along the Σ5 (310)[001] symmetric tilt boundary of RhAl (CsCl type), in which the moving element changes", "Diffusion of P in place of Al, with one Al vacancy, along grain boundaries of RhAl (CsCl type), in which the boundary changes"], "method": "Plane-wave PAW r²SCAN, at a cutoff of 450 eV, with no spin–orbit coupling, zero-point energy, tunnelling or entropy. The periodic cell has 156 sites and one defect, 8.9 Å from its images. Its size is fixed, as are the atoms at its second boundary, 12.7 Å away. The perfect crystal's cell has 128 sites, and meshes that are about as dense. A learned potential proposed the defect's forms and the hops between them, some of several atoms at once, within about 4.5 Å of the boundary. An optimiser of ours then relaxed on r²SCAN's forces the forms that might be lowest, and the forms and saddles of the lowest routes, aiming at 0.03 eV/Å, on 5 k-points and with a Gaussian smearing of 0.25 eV. Those runs had no spin. It passed by those of the host's hops that the potential, corrected by the case's DFT results, put about 0.3 eV or more under their route's top. Hops in which atoms pass from site to site in a ring round the cell, or that take an antisite about half its width from the rest of the defect, were left out. Each relaxed hop was traced from end to end, in steps that move no atom by more than about 1 Å, so a short one may have no points but its ends and its top. No frequencies were calculated. Each energy is a single point on 27 k-points, with a search for lower electronic states, extrapolated from a smearing of 0.15 eV. There the program solves a few k-points and interpolates to the rest, and the search's trials take a coarser mesh. The other methods are such single points on r²SCAN's deciding structures, on 27 k-points, scaled to their own volume of RhAl: PBEsol (360 eV, lengths × 0.9977) and RPBE (360 eV, lengths × 1.0142). Lengths, charges and moments are r²SCAN's. A route is a chain of hops that carries P on without end, at least partly along the named direction, and its migration barrier is its highest point over that defect's lowest form. A guest and its vacancy or extra atom travel together, within about half the cell's width, so routes on which they part are left out. Of the host's atoms only Al was sent from site to site, so forms and routes with antisites weren't sought, though any that turned up count. They could raise or lower the barrier. Each migration barrier counts from the lowest state in its own cell, so where the boundary binds the mover it can have a higher one than the crystal and still carry more.", "known_errors": "In random cases without a gap, a second search, twice as hard and on another potential, changed the easiest direction's value by 0.03 eV on average (2% of the mean value), and by over 0.1 eV in 4 of 32, and the other direction's by 0.02 eV on average (1% of the mean value), and by over 0.1 eV in 3 of 32. In tests, mostly of metals' grain boundaries, a new search in a cell of about twice the area changed the easiest direction's value by 0.15 eV on average (8% of the mean value), and by over 0.1 eV in 7 of 12, and the other direction's by 0.13 eV on average (6% of the mean value), and by over 0.1 eV in 3 of 11. One ordered boundary or interface at 0 K isn't a real one, which is more disordered and has many routes. ", "lab_check": "Too few measurements could be compared to pass or fail our migration barriers in conducting compounds. The mean error of r²SCAN was 1.56 eV for 3 loosely measured activation energies of guests in films of TiN (205% of their size, with all of ours too high). Such measurements disagree widely, and a film may have open gaps between its grains.", "clean_boundary": {"method": "r²SCAN", "crystal": "CsCl type", "sigma": 5, "disorientation_deg": 36.87, "energy_J_m2": 1.503, "excess_volume_A": 0.47, "work_of_separation_J_m2": 3.5, "roomiest_hole_radius_A": 2.24, "roomiest_hole_radius_in_the_bulk_A": 1.67, "repeat_in_coincidence_cells": 1, "found_by": "A search of 1,000 trials on interatomic potentials, ranked by the learned PET-MAD, varied the grains' slide, the boundary's number of atoms and its repeat, at the crystal's composition. r²SCAN relaxed the lowest candidates, and this is the lowest of those that ended soundly, or the simplest that ties with it."}, "doubts": ["Some of these results are doubtful; see the notes after them."], "in_the_perfect_crystal": [{"defect": "P in place of Al, with one Al vacancy", "searched": {"PET-MAD": {"starts": 20, "forms": 4, "paths": 5}, "r²SCAN": {"forms": 2, "paths": 2}}, "forms": [{"form": "A", "P": {"neighbours_A": {"Rh": [2.44, 2.44, 2.44, 2.45, 2.57, 2.57, 2.57, 2.58], "Al": [3.03, 3.03, 3.03, 3.03, 3.15]}, "next_atom_beyond_those_A": 4.09, "Voronoi_volume_A3": 12.8, "from_the_nearest_Al_site_A": 0.12, "Bader_charge_e": -0.15}, "emptiest_Al_site_before_it_was_emptied": {"neighbours_A": {"Rh": [2.58, 2.58, 2.58, 2.58, 2.58, 2.58, 2.58, 2.58], "Al": [2.98, 2.98, 2.98, 2.98, 2.98, 2.98]}, "next_atom_beyond_those_A": 4.21, "Voronoi_volume_A3": 13.2}, "nearest_atom_to_that_site_now_A": 2.56, "P_to_that_A": 2.86, "over_the_lowest_form_eV": {"r²SCAN": 0.0}}, {"form": "B", "P": {"neighbours_A": {"Rh": [2.46, 2.46, 2.51, 2.51, 2.51, 2.51, 2.53, 2.54], "Al": [3.01, 3.01, 3.02, 3.02, 3.06, 3.07]}, "next_atom_beyond_those_A": 4.18, "Voronoi_volume_A3": 12.5, "from_the_nearest_Al_site_A": 0.04, "Bader_charge_e": -0.17}, "emptiest_Al_site_before_it_was_emptied": {"neighbours_A": {"Rh": [2.58, 2.58, 2.58, 2.58, 2.58, 2.58, 2.58, 2.58], "Al": [2.98, 2.98, 2.98, 2.98, 2.98, 2.98]}, "next_atom_beyond_those_A": 4.21, "Voronoi_volume_A3": 13.2}, "nearest_atom_to_that_site_now_A": 2.58, "P_to_that_A": 4.17, "over_the_lowest_form_eV": {"r²SCAN": 0.44}}], "main_hops": [{"hop": 1, "between_forms": ["A", "A"], "atoms_that_move_A": [["P", 2.74]], "P_at_the_top": {"neighbours_A": {"Rh": [2.17, 2.17, 2.17, 2.17]}, "next_atom_beyond_those_A": 3.34, "Voronoi_volume_A3": 15.8, "Bader_charge_e": 0.34}, "top_over_its_two_ends_eV": {"r²SCAN": [1.12, 1.12]}, "top_over_the_lowest_form_eV": {"r²SCAN": 1.12}}, {"hop": 2, "between_forms": ["A", "B"], "atoms_that_move_A": [["Al", 2.87]], "Al_at_the_top": {"neighbours_A": {"Rh": [2.27, 2.28, 2.31, 2.31]}, "next_atom_beyond_those_A": 3.23, "Voronoi_volume_A3": 16.9, "Bader_charge_e": 2.04}, "top_over_its_two_ends_eV": {"r²SCAN": [2.43, 1.99]}, "top_over_the_lowest_form_eV": {"r²SCAN": 2.43}}], "lowest_route_in_any_direction": {"hops_in_a_repeat": 5, "repeat_A": 2.98, "highest_hop": 2, "migration_barrier_eV": {"r²SCAN": 2.43, "PBEsol": 2.34, "RPBE": 2.13}}}], "at_the_boundary": [{"defect": "P in place of Al, with one Al vacancy", "searched": {"PET-MAD": {"starts": 91, "forms": 95, "paths": 234}, "r²SCAN": {"forms": 18, "paths": 12, "further_tops_looked_at": 1}}, "forms": [{"form": "A", "P": {"height_A": 1.32, "neighbours_A": {"Rh": [2.32, 2.4, 2.41, 2.49, 2.6, 2.64], "Al": [2.46, 2.85, 2.89]}, "next_atom_beyond_those_A": 3.21, "Voronoi_volume_A3": 13.6, "from_the_nearest_Al_site_A": 0.11}, "emptiest_Al_site_before_it_was_emptied": {"height_A": 1.3, "neighbours_A": {"Rh": [2.5, 2.5, 2.53, 2.53, 2.62, 2.62], "Al": [2.6, 2.84, 2.9, 2.98, 2.98, 3.13]}, "next_atom_beyond_those_A": 3.96, "Voronoi_volume_A3": 14.2}, "nearest_atom_to_that_site_now_A": 2.26, "P_to_that_A": 2.9, "over_the_lowest_form_eV": {"r²SCAN": 0.0}}, {"form": "B", "P": {"height_A": 1.27, "neighbours_A": {"Rh": [2.37, 2.4, 2.45, 2.48, 2.57, 2.58], "Al": [2.44]}, "next_atom_beyond_those_A": 2.9, "Voronoi_volume_A3": 13.2, "from_the_nearest_Al_site_A": 0.09}, "emptiest_Al_site_before_it_was_emptied": {"height_A": 1.3, "neighbours_A": {"Rh": [2.5, 2.5, 2.53, 2.53, 2.62, 2.62], "Al": [2.6, 2.84, 2.9, 2.98, 2.98, 3.13]}, "next_atom_beyond_those_A": 3.96, "Voronoi_volume_A3": 14.2}, "nearest_atom_to_that_site_now_A": 2.15, "P_to_that_A": 3.93, "over_the_lowest_form_eV": {"r²SCAN": 0.4}}, {"form": "C", "P": {"height_A": 1.19, "neighbours_A": {"Rh": [2.43, 2.43, 2.45, 2.45, 2.47, 2.47]}, "next_atom_beyond_those_A": 2.9, "Voronoi_volume_A3": 15.6, "from_the_nearest_Al_site_A": 0.16}, "emptiest_Al_site_before_it_was_emptied": {"height_A": 1.3, "neighbours_A": {"Rh": [2.5, 2.5, 2.53, 2.53, 2.62, 2.62], "Al": [2.6, 2.84, 2.9, 2.98, 2.98, 3.13]}, "next_atom_beyond_those_A": 3.96, "Voronoi_volume_A3": 14.2}, "nearest_atom_to_that_site_now_A": 2.44, "P_to_that_A": 2.49, "over_the_lowest_form_eV": {"r²SCAN": 0.71}}, {"form": "D", "P": {"height_A": 3.08, "neighbours_A": {"Rh": [2.29, 2.35, 2.43, 2.46, 2.49, 2.56, 2.62, 2.68]}, "next_atom_beyond_those_A": 3.0, "Voronoi_volume_A3": 12.5, "from_the_nearest_Al_site_A": 0.13}, "emptiest_Al_site_before_it_was_emptied": {"height_A": 3.06, "neighbours_A": {"Rh": [2.47, 2.47, 2.59, 2.59, 2.6, 2.6, 2.61, 2.61], "Al": [2.95, 2.98, 2.98, 2.98, 3.01, 3.2]}, "next_atom_beyond_those_A": 4.18, "Voronoi_volume_A3": 13.2}, "nearest_atom_to_that_site_now_A": 2.32, "P_to_that_A": 2.85, "over_the_lowest_form_eV": {"r²SCAN": 1.42}}, {"form": "E", "P": {"height_A": 3.04, "neighbours_A": {"Rh": [2.32, 2.34, 2.5, 2.52, 2.52, 2.55, 2.57, 2.57]}, "next_atom_beyond_those_A": 3.02, "Voronoi_volume_A3": 12.4, "from_the_nearest_Al_site_A": 0.02}, "emptiest_Al_site_before_it_was_emptied": {"height_A": 1.94, "neighbours_A": {"Rh": [2.51, 2.51, 2.64, 2.64, 2.69, 2.69, 2.71, 2.71], "Al": [2.9, 2.98, 2.98, 3.01, 3.16]}, "next_atom_beyond_those_A": 3.88, "Voronoi_volume_A3": 14.4}, "nearest_atom_to_that_site_now_A": 2.5, "P_to_that_A": 4.22, "over_the_lowest_form_eV": {"r²SCAN": 1.91}}, {"form": "F", "P": {"height_A": 1.31, "neighbours_A": {"Rh": [2.22, 2.31, 2.37, 2.44], "Al": [2.52, 2.62, 2.64]}, "next_atom_beyond_those_A": 2.86, "Voronoi_volume_A3": 13.8, "from_the_nearest_Al_site_A": 2.13}, "antisites": ["P on Rh, 2.5 Å from the empty site"], "atoms_between_sites": ["Rh"], "element_of_the_empty_site": "Al", "emptiest_Al_site_before_it_was_emptied": {"height_A": 1.94, "neighbours_A": {"Rh": [2.51, 2.51, 2.64, 2.64, 2.69, 2.69, 2.71, 2.71], "Al": [2.9, 2.98, 2.98, 3.01, 3.16]}, "next_atom_beyond_those_A": 3.88, "Voronoi_volume_A3": 14.4}, "nearest_atom_to_that_site_now_A": 0.8, "P_to_that_A": 3.0, "host_atoms_well_off_their_sites": 1, "over_the_lowest_form_eV": {"r²SCAN": 2.03}}, {"form": "G", "P": {"height_A": 0.17, "neighbours_A": {"Rh": [2.11, 2.21, 2.29, 2.3, 2.5, 2.54], "Al": [2.56]}, "next_atom_beyond_those_A": 2.93, "Voronoi_volume_A3": 12.5, "from_the_nearest_Al_site_A": 2.01}, "antisites": ["Rh on Al, 4.2 Å from the empty site"], "atoms_between_sites": ["P"], "element_of_the_empty_site": "Al", "emptiest_Al_site_before_it_was_emptied": {"height_A": 3.06, "neighbours_A": {"Rh": [2.47, 2.47, 2.59, 2.59, 2.6, 2.6, 2.61, 2.61], "Al": [2.95, 2.98, 2.98, 2.98, 3.01, 3.2]}, "next_atom_beyond_those_A": 4.18, "Voronoi_volume_A3": 13.2}, "nearest_atom_to_that_site_now_A": 2.32, "P_to_that_A": 4.52, "host_atoms_well_off_their_sites": 1, "over_the_lowest_form_eV": {"r²SCAN": 2.63}}], "main_hops": [{"hop": 1, "between_forms": ["A", "A"], "atoms_that_move_A": [["P", 2.82]], "P_at_the_top": {"height_A": 0.72, "neighbours_A": {"Rh": [2.22, 2.35, 2.49], "Al": [2.33, 2.48]}, "next_atom_beyond_those_A": 3.01, "Voronoi_volume_A3": 15.9}, "top_over_its_two_ends_eV": {"r²SCAN": [0.68, 0.68]}, "top_over_the_lowest_form_eV": {"r²SCAN": 0.68}}, {"hop": 2, "between_forms": ["B", "C"], "atoms_that_move_A": [["Al", 2.86]], "Al_at_the_top": {"height_A": 0.91, "neighbours_A": {"Rh": [2.29, 2.4, 2.45], "Al": [2.58]}, "next_atom_beyond_those_A": 2.85, "Voronoi_volume_A3": 17.3}, "top_over_its_two_ends_eV": {"r²SCAN": [1.22, 0.92]}, "top_over_the_lowest_form_eV": {"r²SCAN": 1.63}}, {"hop": 3, "between_forms": ["G", "F"], "atoms_that_move_A": [["P", 2.53]], "P_at_the_top": {"height_A": 0.77, "neighbours_A": {"Rh": [2.12, 2.19, 2.29], "Al": [2.53, 2.62]}, "next_atom_beyond_those_A": 2.91, "Voronoi_volume_A3": 14.8}, "top_over_its_two_ends_eV": {"r²SCAN": [0.62, 1.23]}, "top_over_the_lowest_form_eV": {"r²SCAN": 3.26}}, {"hop": 4, "between_forms": ["D", "E"], "atoms_that_move_A": [["Al", 2.96]], "Al_at_the_top": {"height_A": 2.49, "neighbours_A": {"Rh": [2.26, 2.26, 2.31, 2.37]}, "next_atom_beyond_those_A": 3.15, "Voronoi_volume_A3": 17.8}, "top_over_its_two_ends_eV": {"r²SCAN": [2.24, 1.75]}, "top_over_the_lowest_form_eV": {"r²SCAN": 3.66}}], "lowest_route_along_[001]": {"hops_in_a_repeat": 5, "repeat_A": {"[001]": 2.98, "[1-30]": 0.0}, "highest_hop": 2, "migration_barrier_eV": {"r²SCAN": 1.63, "PBEsol": 1.57, "RPBE": 1.43}}, "lowest_route_along_[1-30]": {"hops_in_a_repeat": 23, "repeat_A": {"[001]": 2.98, "[1-30]": 9.42}, "highest_hop": 4, "migration_barrier_eV": {"r²SCAN": 3.66, "PBEsol": 3.62, "RPBE": 3.28}}}], "result": {"in the perfect crystal": {"migration_barrier_eV": {"r²SCAN": 2.43, "PBEsol": 2.34, "RPBE": 2.13}}, "along [001]": {"migration_barrier_eV": {"r²SCAN": 1.63, "PBEsol": 1.57, "RPBE": 1.43}}, "along [1-30]": {"migration_barrier_eV": {"r²SCAN": 3.66, "PBEsol": 3.62, "RPBE": 3.28}}, "segregation_energy_eV_negative_if_bound": {"r²SCAN": -1.5, "PBEsol": -1.43, "RPBE": -1.35}, "easiest_top_over_the_lowest_state_in_the_perfect_crystal_eV": {"r²SCAN": 0.13, "PBEsol": 0.14, "RPBE": 0.08}, "easiest_direction_less_the_perfect_crystal_eV": {"r²SCAN": -0.81, "PBEsol": -0.77, "RPBE": -0.7}, "agreement": "The methods agree on the sign. In r²SCAN, PBEsol and RPBE the migration barrier is lower along the boundary. They span 0.11 eV, or 14% of the largest.", "with_the_segregation_energy_counted": {"about": "That difference plus the segregation energy is the change in the activation energy of the flux that this defect carries, while it's dilute and in equilibrium with the perfect crystal. A strongly bound one soon fills its sites, and then gains less. Another defect may carry more.", "easiest_direction_less_the_perfect_crystal_eV": {"r²SCAN": -2.31, "PBEsol": -2.2, "RPBE": -2.05}, "agreement": "The methods agree on the sign. In r²SCAN, PBEsol and RPBE that flux has a lower activation energy along the boundary. They span 0.26 eV, or 11% of the largest."}, "log10_rates": {"about": "The common logarithm of (kT/h) exp(−E/kT), per second, with that migration barrier as E. The prefactor is assumed, and entropies and correlation are left out, so it may be off by a few powers of ten. It's for a defect that is already there.", "at_100_C": {"easiest direction": {"r²SCAN": -9.1, "PBEsol": -8.3, "RPBE": -6.4, "spread": 2.7}, "perfect crystal": {"r²SCAN": -19.9, "PBEsol": -18.7, "RPBE": -15.9, "spread": 4.0}}, "at_400_C": {"easiest direction": {"r²SCAN": 0.9, "PBEsol": 1.4, "RPBE": 2.4, "spread": 1.5}, "perfect crystal": {"r²SCAN": -5.0, "PBEsol": -4.4, "RPBE": -2.8, "spread": 2.2}}}}, "structures": {"of": "P in place of Al, with one Al vacancy, at the boundary, relaxed in r²SCAN", "cell_A": [[8.9356, 0.0, 0.0], [0.0, 9.419, 0.0], [0.0, 0.0, 25.4271]], "boundary_at_z_A": 12.71, "symbols": "Rh Rh Rh Rh Rh Rh Rh Rh Rh Al Al Al Al Al Al Al Al Al Al Al Al Al Al Al Rh Rh Rh Rh Rh Rh Rh Rh Rh Rh Rh Rh Rh Rh Rh Rh Rh Rh Rh Rh Rh Rh Rh Rh Rh Rh Rh Rh Rh Rh Rh Rh Rh Rh Rh Rh Rh Rh Rh Rh Rh Rh Rh Rh Rh Rh Rh Rh Rh Rh Rh Rh Rh Rh Rh Rh Rh Rh Rh Rh Rh Rh Rh Rh Rh Rh Rh Rh Rh Al Al Al Al Al Al Al Al Al Al Al Al Al Al Al Al Al Al Al Al Al Al Al Al Al Al Al Al Al Al Al Al Al Al Al Al Al Al Al Al Al Al Al Al Al Al Al Al Al Al Al Al Al Al Al Al Al Al Al Al Al P", "lowest_form_A": [[0.0, 4.36, 0.0], [0.0, 1.32, 1.29], [0.0, 1.32, 24.13], [2.98, 4.36, 0.0], [2.98, 1.32, 1.29], [2.98, 1.32, 24.13], [5.96, 4.36, 0.0], [5.96, 1.32, 1.29], [5.96, 1.32, 24.13], [1.49, 8.92, 0.0], [1.49, 6.07, 1.3], [1.49, 3.24, 1.94], [1.49, 3.24, 23.49], [1.49, 6.07, 24.12], [4.47, 8.92, 0.0], [4.47, 6.07, 1.3], [4.47, 3.24, 1.94], [4.47, 3.24, 23.49], [4.47, 6.07, 24.12], [7.45, 8.92, 0.0], [7.45, 6.07, 1.3], [7.45, 3.24, 1.94], [7.45, 3.24, 23.49], [7.45, 6.07, 24.12], [-0.0, 7.96, 2.09], [-0.0, 5.11, 3.07], [-0.0, 2.36, 4.04], [-0.0, 8.95, 4.98], [-0.0, 6.12, 5.9], [-0.01, 3.33, 6.9], [-0.01, 0.5, 7.8], [-0.01, 7.08, 8.72], [0.04, 4.3, 9.77], [0.04, 1.58, 10.73], [-0.01, 8.13, 11.42], [0.01, 5.1, 12.69], [-0.0, 8.06, 14.0], [0.01, 1.44, 14.74], [0.02, 4.27, 15.72], [0.01, 7.04, 16.71], [0.01, 0.47, 17.64], [0.01, 3.29, 18.54], [0.0, 6.1, 19.54], [0.0, 8.93, 20.45], [0.0, 2.35, 21.39], [0.0, 5.1, 22.36], [0.0, 7.96, 23.34], [2.98, 7.96, 2.09], [2.98, 5.11, 3.07], [2.98, 2.36, 4.04], [2.98, 8.95, 4.98], [2.97, 6.12, 5.89], [2.98, 3.32, 6.89], [2.98, 0.5, 7.79], [2.98, 7.09, 8.72], [2.95, 4.3, 9.75], [2.91, 1.52, 10.72], [2.98, 8.1, 11.42], [2.94, 5.18, 12.72], [2.99, 8.05, 14.0], [3.0, 1.45, 14.7], [2.99, 4.26, 15.68], [2.98, 7.04, 16.71], [2.98, 0.47, 17.63], [2.98, 3.29, 18.54], [2.98, 6.1, 19.54], [2.98, 8.93, 20.45], [2.98, 2.35, 21.39], [2.98, 5.1, 22.36], [2.98, 7.96, 23.34], [5.96, 7.97, 2.08], [5.96, 5.11, 3.07], [5.96, 2.36, 4.04], [5.96, 8.95, 4.97], [5.96, 6.12, 5.88], [5.95, 3.32, 6.88], [5.95, 0.51, 7.78], [5.95, 7.1, 8.71], [5.92, 4.33, 9.68], [5.96, 1.45, 10.69], [5.95, 8.08, 11.44], [5.99, 5.16, 12.75], [5.96, 8.07, 14.0], [5.95, 1.45, 14.73], [5.94, 4.27, 15.71], [5.96, 7.05, 16.72], [5.96, 0.47, 17.64], [5.96, 3.29, 18.54], [5.96, 6.1, 19.54], [5.96, 8.93, 20.45], [5.96, 2.35, 21.39], [5.96, 5.1, 22.36], [5.96, 7.96, 23.34], [1.49, 0.46, 3.07], [1.48, 7.06, 3.99], [1.49, 4.22, 4.98], [1.48, 1.43, 5.9], [1.49, 8.01, 6.87], [1.5, 5.22, 7.83], [1.49, 2.37, 8.74], [1.49, 9.04, 9.7], [1.49, 6.23, 10.76], [1.49, 0.42, 12.75], [1.5, 3.29, 13.85], [1.49, 6.14, 14.65], [1.5, 8.96, 15.74], [1.5, 2.34, 16.63], [1.51, 5.18, 17.61], [1.49, 7.98, 18.57], [1.49, 1.41, 19.53], [1.49, 4.2, 20.45], [1.49, 7.05, 21.44], [1.49, 0.45, 22.36], [4.46, 0.46, 3.07], [4.47, 7.06, 3.99], [4.47, 4.22, 4.97], [4.46, 1.44, 5.9], [4.47, 8.02, 6.86], [4.46, 5.23, 7.8], [4.46, 2.39, 8.86], [4.46, 9.01, 9.69], [4.47, 6.13, 10.81], [4.47, 0.46, 12.7], [4.49, 3.33, 13.68], [4.47, 6.14, 14.65], [4.47, 8.96, 15.74], [4.47, 2.35, 16.62], [4.46, 5.18, 17.61], [4.47, 7.98, 18.57], [4.47, 1.41, 19.53], [4.47, 4.2, 20.45], [4.47, 7.05, 21.44], [4.47, 0.45, 22.36], [7.45, 0.45, 3.07], [7.45, 7.06, 3.99], [7.44, 4.22, 4.98], [7.44, 1.44, 5.9], [7.44, 8.02, 6.87], [7.43, 5.22, 7.83], [7.43, 2.38, 8.8], [7.43, 9.04, 9.7], [7.43, 6.19, 10.76], [7.3, 3.4, 11.43], [7.44, 0.5, 12.71], [7.45, 3.35, 13.99], [7.45, 6.15, 14.65], [7.45, 8.96, 15.75], [7.44, 2.34, 16.64], [7.45, 5.18, 17.61], [7.45, 7.98, 18.57], [7.45, 1.41, 19.53], [7.45, 4.2, 20.45], [7.45, 7.05, 21.44], [7.45, 0.44, 22.36], [1.57, 3.42, 11.39]], "top_of_the_easiest_route_A": [[0.0, 4.36, 0.0], [0.0, 1.32, 1.29], [0.0, 1.32, 24.13], [2.98, 4.36, 0.0], [2.98, 1.32, 1.29], [2.98, 1.32, 24.13], [5.96, 4.36, 0.0], [5.96, 1.32, 1.29], [5.96, 1.32, 24.13], [1.49, 8.92, 0.0], [1.49, 6.07, 1.3], [1.49, 3.24, 1.94], [1.49, 3.24, 23.49], [1.49, 6.07, 24.12], [4.47, 8.92, 0.0], [4.47, 6.07, 1.3], [4.47, 3.24, 1.94], [4.47, 3.24, 23.49], [4.47, 6.07, 24.12], [7.45, 8.92, 0.0], [7.45, 6.07, 1.3], [7.45, 3.24, 1.94], [7.45, 3.24, 23.49], [7.45, 6.07, 24.12], [0.01, 7.97, 2.08], [0.01, 5.12, 3.07], [0.01, 2.38, 4.04], [0.01, 8.98, 4.97], [0.02, 6.16, 5.88], [0.02, 3.36, 6.89], [0.03, 0.55, 7.8], [0.02, 7.14, 8.71], [0.07, 4.37, 9.72], [0.1, 1.63, 10.74], [0.03, 8.2, 11.42], [0.04, 5.08, 12.63], [-0.03, 7.98, 13.99], [-0.06, 1.34, 14.78], [-0.01, 4.22, 15.73], [-0.03, 7.0, 16.73], [-0.02, 0.43, 17.67], [-0.02, 3.25, 18.56], [-0.02, 6.06, 19.55], [-0.01, 8.9, 20.47], [-0.01, 2.33, 21.4], [-0.01, 5.09, 22.36], [-0.01, 7.95, 23.34], [2.98, 7.97, 2.08], [2.98, 5.12, 3.07], [2.99, 2.38, 4.04], [2.99, 8.98, 4.97], [3.0, 6.16, 5.88], [3.0, 3.36, 6.89], [3.0, 0.55, 7.8], [3.0, 7.14, 8.71], [2.97, 4.37, 9.75], [2.97, 1.72, 10.9], [3.0, 8.2, 11.43], [2.98, 5.2, 12.59], [2.96, 7.94, 14.01], [2.92, 1.22, 14.9], [2.94, 4.22, 15.75], [2.96, 6.98, 16.74], [2.95, 0.41, 17.68], [2.96, 3.24, 18.56], [2.96, 6.06, 19.56], [2.96, 8.9, 20.47], [2.97, 2.33, 21.4], [2.97, 5.08, 22.37], [2.97, 7.95, 23.34], [5.96, 7.97, 2.08], [5.96, 5.12, 3.07], [5.97, 2.38, 4.03], [5.97, 8.98, 4.97], [5.97, 6.16, 5.88], [5.98, 3.36, 6.88], [5.97, 0.55, 7.79], [5.98, 7.14, 8.71], [6.0, 4.39, 9.63], [6.0, 1.53, 10.67], [5.99, 8.17, 11.43], [6.02, 5.21, 12.68], [5.94, 8.0, 14.0], [5.91, 1.38, 14.77], [5.92, 4.22, 15.72], [5.94, 7.0, 16.73], [5.93, 0.43, 17.66], [5.93, 3.25, 18.55], [5.94, 6.06, 19.55], [5.94, 8.9, 20.47], [5.94, 2.33, 21.4], [5.95, 5.08, 22.36], [5.95, 7.95, 23.34], [1.5, 0.47, 3.07], [1.5, 7.09, 3.98], [1.5, 4.24, 4.97], [1.51, 1.47, 5.89], [1.51, 8.06, 6.86], [1.52, 5.28, 7.79], [1.53, 2.42, 8.76], [1.53, 9.1, 9.7], [1.5, 6.32, 10.75], [1.5, 0.44, 12.85], [3.31, 3.07, 13.62], [1.46, 6.04, 14.66], [1.42, 8.84, 15.78], [1.45, 2.31, 16.61], [1.46, 5.14, 17.63], [1.47, 7.94, 18.58], [1.47, 1.38, 19.54], [1.48, 4.17, 20.46], [1.48, 7.03, 21.44], [1.48, 0.43, 22.37], [4.47, 0.47, 3.07], [4.48, 7.09, 3.98], [4.48, 4.24, 4.97], [4.49, 1.47, 5.9], [4.49, 8.06, 6.86], [4.48, 5.28, 7.79], [4.47, 2.43, 8.81], [4.48, 9.08, 9.7], [4.5, 6.27, 10.77], [4.67, 3.5, 11.48], [4.46, 0.45, 12.8], [4.46, 6.04, 14.66], [4.47, 8.87, 15.77], [4.44, 2.31, 16.62], [4.44, 5.13, 17.61], [4.45, 7.95, 18.58], [4.45, 1.38, 19.54], [4.45, 4.17, 20.46], [4.46, 7.03, 21.44], [4.46, 0.43, 22.37], [7.45, 0.47, 3.07], [7.46, 7.09, 3.98], [7.46, 4.24, 4.97], [7.46, 1.47, 5.9], [7.46, 8.06, 6.85], [7.48, 5.28, 7.77], [7.48, 2.42, 8.78], [7.48, 9.07, 9.68], [7.49, 6.26, 10.8], [7.43, 3.44, 11.44], [7.44, 0.51, 12.77], [7.43, 3.29, 14.01], [7.44, 6.09, 14.7], [7.42, 8.94, 15.74], [7.42, 2.3, 16.65], [7.42, 5.12, 17.58], [7.42, 7.95, 18.58], [7.43, 1.38, 19.54], [7.43, 4.17, 20.46], [7.44, 7.03, 21.44], [7.44, 0.43, 22.37], [1.47, 3.54, 11.49]]}, "notes_on_the_results": {"doubts": ["For P in place of Al, with one Al vacancy, at the boundary: its route along [1-30] passes a form with an atom on another element's site, and such routes weren't sought systematically."]}, "run_times": ["search for forms and paths on the learned potential PET-MAD (155 atoms): 2,521 s on 16 vCPUs (AMD EPYC).", "r²SCAN relaxations of forms, paths and saddles in the DFT code, 10 runs (155 atoms): 14 to 89 s each on one H100.", "force constants on the learned potential PET-MAD, from which DFT's optimiser starts, 9 runs (155 atoms): 50 to 144 s each on 8 vCPUs (AMD EPYC, Intel Xeon).", "search for forms and paths on the learned potential PET-MAD, 9 runs (127 to 155 atoms): 2 to 156 s each on 8 vCPUs (AMD EPYC, Intel Xeon).", "r²SCAN single point, with a search for lower electronic states, in the DFT code, 15 runs (127 to 155 atoms): 32 to 56 s each on one H100.", "PBEsol stresses of the perfect crystal, for its lattice, in the DFT code (2 atoms): 10 s on 16 vCPUs (AMD EPYC).", "PBEsol single point, with a search for lower electronic states, in the DFT code, 5 runs (127 to 155 atoms): 18 to 27 s each on one H100.", "RPBE stresses of the perfect crystal, for its lattice, in the DFT code (2 atoms): 8 s on 16 vCPUs (AMD EPYC).", "RPBE single point, with a search for lower electronic states, in the DFT code, 5 runs (127 to 155 atoms): 19 to 27 s each on one H100.", "r²SCAN single point, with a search for lower electronic states, in the DFT code (156 atoms): 38 s on one H200.", "PBEsol single point, with a search for lower electronic states, in the DFT code (156 atoms): 18 s on one H200.", "RPBE single point, with a search for lower electronic states, in the DFT code (156 atoms): 21 s on one H200.", "r²SCAN relaxations of forms, paths and saddles in the DFT code, 4 runs (127 atoms): 202 to 375 s each on 8 vCPUs (AMD EPYC, AMD EPYC 9755).", "r²SCAN single point, with a search for lower electronic states, in the DFT code (128 atoms): 207 s on 16 vCPUs (AMD EPYC).", "PBEsol single point, with a search for lower electronic states, in the DFT code (128 atoms): 87 s on 16 vCPUs (AMD EPYC).", "RPBE single point, with a search for lower electronic states, in the DFT code (128 atoms): 80 s on 16 vCPUs (AMD EPYC)."]}